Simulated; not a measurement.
{"material": "I4₁/amd ScVO₄(110) on Pnma LaInO₃(110)", "family": "junctions of semiconductors and insulators", "design": {"substrate": "LaInO3", "film": "ScVO4", "fit": 1}, "method": "One abrupt interface between two stoichiometric slabs in vacuum, at 0 K, with the film strained to the substrate. Indices are on the axes of each space group's standard setting. Each crystal was relaxed beforehand in r²SCAN+rVV10 in VASP. The learned potential PET-MAD ranked its faces and endings, and with D3 chose the arrangement, and but for magnetic metals and some other magnets set the film's thinning and inner displacements and each slab's far face, which DFT holds as they are. r²SCAN+rVV10 in our DFT code (PAW, 480 eV, dipole correction) relaxed up to 6 Å on each side of the interface, and the same atoms of each slab alone, for up to three pairs of endings. The values are those of the pair with the highest work of separation less the cost of its two cuts, which is the potential's less what the bare slabs gain in DFT. Band edges are those of the unstrained bulk crystals in HSE06, plus any spin–orbit shift from r²SCAN in VASP, lined up by the atoms' potentials in each slab's middle, and followed to the interface along any field there.", "check_against_measurements": {"summary": "The valence offsets were compared with published measurements on 103 pairs, whatever face was measured, and the conduction offsets on 40, many of them derived from measured gaps. They were 0.91 and 0.93 eV off (root mean square). Half of the valence offsets were within 0.38 eV, but 19 missed by over 1 eV, and the worst by 3.9 eV. Sorted afterwards, those with a face that is said to be made neutral by a partly filled plane, or with a warning of a field, did no better than predicting no change, and those with a gap of over 6 eV were about 1.2 eV off. The work and the dipole are unchecked. About a fifth of the library was added after this comparison: most of its magnets, ordered alloys and semimetals, every crystal of over 24 atoms, and those with Pr, Nd or a noble gas.", "properties": {"valence offset": {"bar": "missed, with a mean error in a change of 0.92 eV, against a bar of 0.35 and 1.76 for predicting no change", "least_change_taken_as_resolved": "0.95 eV"}, "conduction offset": {"bar": "missed, with a mean error in a change of 0.70 eV, against a bar of 0.35 and 1.42 for predicting no change", "least_change_taken_as_resolved": "0.95 eV"}}}, "warnings": ["Nothing tests how far the two crystals would react in time, or whether this interface could be grown. Other faces, endings or oxygen contents can give very different values."], "caution": "Some of these results are doubtful; see the notes after them.", "substrate": {"formula": "LaInO3", "space_group": "Pnma", "lattice_lengths_A": [5.941, 8.227, 5.723], "face": "(110)", "cells_in_the_ending": 1, "outer_planes_before_relaxing": "La, O₂ at 0.4 Å, O at 0.8 Å, In₂ at 1.5 Å (the cut goes through a plane of LaO₄, and leaves it partly filled, with O₂)", "on_the_relaxed_bare_face": "each element's outermost atom lies at a depth of 0.0 Å for La, 0.1 Å for O and 1.3 Å for In", "hse06_gap_eV": 4.35, "r2scan_rvv10_gap_without_spin_orbit_coupling_eV": 3.51, "spin_orbit_coupling_included": true, "bare_ionisation_energy_eV": 5.92, "bare_electron_affinity_eV": 1.57}, "film": {"formula": "ScVO4", "space_group": "I4_1/amd", "lattice_lengths_A": [6.775, 6.775, 6.118], "face": "(110)", "cells_in_the_ending": 1, "outer_planes_before_relaxing": "O₂, ScV at 0.9 Å, O₂ at 1.9 Å, O₂ at 2.4 Å", "on_the_relaxed_bare_face": "each element's outermost atom lies at a depth of 0.0 Å for O, 0.8 Å for V and 1.1 Å for Sc", "note": "The lattice lengths are the unstrained crystal's, and the bare levels the strained film's.", "hse06_gap_eV": 4.14, "r2scan_rvv10_gap_without_spin_orbit_coupling_eV": 2.99, "spin_orbit_coupling_included": false, "bare_ionisation_energy_eV": 9.09, "bare_electron_affinity_eV": 4.95}, "fit": "2 cells of ScVO₄(110) on 1 of LaInO₃(110), with [1-1-1] along [001], in 58.1 Å² and 176 atoms; the film is strained by +4.2% and −4.9% in the plane and −0.2% along its normal", "values": {"valence_offset_eV": -1.19, "conduction_offset_eV": -1.4, "work_of_separation_J_per_m2": 1.56, "shortest_distance_across_A": 1.95, "interface_dipole_eV": 1.98, "alignment": "staggered (type II), with the lower conduction edge in ScVO₄ and the higher valence edge in LaInO₃"}, "standard_errors": {}, "definitions": {"valence_offset_eV": "The film's valence edge less the substrate's.", "conduction_offset_eV": "The film's conduction edge less the substrate's.", "work_of_separation_J_per_m2": "The energy to part the interface into two relaxed slabs, with the film still strained.", "shortest_distance_across_A": "The shortest distance between an atom of the substrate and one of the film.", "interface_dipole_eV": "How far joining raises the film's levels against the substrate's, from where a common vacuum level puts them."}, "search": ["the learned potential PET-MAD, with D3's dispersion, relaxed 32 placings of 2 pairs of endings, and has a work of separation of 1.59 J/m² for this one", "LaInO₃ ends, before relaxing and in one cell of its face, in La, O₂ at 0.4 Å, O at 0.8 Å, In₂ at 1.5 Å (the cut goes through a plane of LaO₄, and leaves it partly filled, with O₂)", "ScVO₄ ends, before relaxing and in one cell of its face, in O₂, ScV at 0.9 Å, O₂ at 1.9 Å, O₂ at 2.4 Å"], "other_endings": ["in the same DFT with LaInO₃ ending in O₂, LaO at 0.6 Å, In₂ at 1.4 Å, LaO at 2.2 Å (the cut goes through a plane of LaO₃, and leaves it partly filled, with O₂), which ranks 0.39 J/m² behind: valence offset −0.18 eV, conduction offset −0.39 eV, dipole +1.99 eV and work of separation 1.20 J/m², with a bare ionisation energy of 6.92 eV for LaInO₃ and Sc–O nearest across (its joined cell's furthest atom, of Sc, moved 1.28 Å; less sure, for a rearranged joined cell)"], "bonding": "shortest distance across 1.95 Å (Sc–O, the film's atom first); contacts within 1.17 times their covalent radii and 0.7 Å of both atoms' shortest: Sc–O 5.2 per nm² at 1.95–2.13 Å, O–In 5.2 per nm² at 2.14–2.39 Å, O–La 5.2 per nm² at 2.49–3.14 Å", "structure": {"cell_A": [[5.723, 0.0, 0.0], [0.0, 10.147, 0.0], [0.0, 0.0, 51.84]], "symbols": "La O O O In In O La O O O O La O In In O La O O O O La O In In O La O O O O La O In In O La O O O O La O In In O La O O O O La O In In O La O O O O La O In In O La O O O O La O In In O O O La O O Sc V O O O O Sc V O O O O Sc V O O O O Sc V O O O O Sc V O O O O Sc V O O O O Sc V O O O O Sc V O O O O Sc V O O O O Sc V O O O O Sc V O O O O Sc V O O O O Sc V O O O O Sc V O O O O Sc V O O O O Sc V O O", "substrate_atoms": 80, "positions_from_the_learned_potential_A": [[5.61, 0.5, 6.66], [0.74, 8.51, 6.83], [3.37, 0.25, 6.93], [4.89, 2.65, 7.27], [2.99, 2.07, 7.99], [0.01, 7.11, 8.03], [1.12, 0.95, 8.57], [2.65, 9.03, 8.8], [2.22, 3.76, 8.88], [4.75, 5.68, 9.08], [1.71, 6.88, 9.25], [4.95, 8.64, 9.32], [5.67, 3.45, 9.32], [3.94, 1.29, 9.73], [5.69, 0.26, 10.36], [2.88, 5.36, 10.17], [1.72, 9.36, 10.97], [0.08, 7.17, 11.27], [0.63, 2.09, 11.3], [4.0, 3.94, 11.4], [1.17, 5.04, 11.53], [3.5, 6.85, 11.7], [2.93, 1.81, 11.79], [4.6, 9.77, 12.08], [2.86, 8.69, 12.69], [0.0, 3.62, 12.69], [1.12, 7.6, 13.35], [2.77, 5.47, 13.63], [2.21, 0.37, 13.67], [4.6, 2.17, 13.85], [1.74, 3.33, 13.93], [5.07, 5.13, 14.11], [5.63, 0.03, 14.15], [3.98, 8.05, 14.43], [0.0, 6.96, 15.09], [2.86, 1.88, 15.09], [1.74, 5.86, 15.76], [0.09, 3.74, 16.04], [0.65, 8.78, 16.08], [3.98, 0.43, 16.26], [1.12, 1.59, 16.34], [3.52, 3.39, 16.52], [2.95, 8.44, 16.56], [4.6, 6.31, 16.84], [2.86, 5.22, 17.5], [0.0, 0.14, 17.5], [1.12, 4.12, 18.17], [2.77, 2.0, 18.45], [2.21, 7.04, 18.49], [4.6, 8.84, 18.66], [1.74, 10.0, 18.75], [5.07, 1.65, 18.92], [5.63, 6.7, 18.96], [3.98, 4.57, 19.24], [0.0, 3.48, 19.91], [2.86, 8.55, 19.91], [1.74, 2.43, 20.56], [0.06, 0.21, 20.88], [0.64, 5.28, 20.91], [4.05, 7.11, 20.99], [1.14, 8.25, 21.13], [3.47, 10.08, 21.29], [2.97, 5.03, 21.4], [4.59, 2.83, 21.62], [2.86, 1.76, 22.25], [0.04, 6.82, 22.39], [1.13, 0.73, 22.94], [2.78, 8.7, 23.25], [2.31, 3.46, 23.54], [4.58, 5.36, 23.37], [1.95, 6.46, 23.31], [5.07, 8.52, 23.44], [5.64, 3.27, 23.71], [3.98, 1.07, 23.98], [5.69, 10.13, 24.61], [2.96, 5.2, 24.74], [1.78, 9.46, 25.43], [0.48, 1.87, 25.6], [4.26, 3.78, 25.79], [2.72, 1.89, 25.77], [1.62, 8.63, 45.18], [1.74, 1.45, 45.18], [0.25, 7.58, 44.03], [1.69, 10.12, 44.35], [0.31, 9.82, 43.36], [3.07, 0.27, 43.36], [4.47, 8.02, 42.69], [4.62, 2.06, 42.69], [4.55, 10.12, 41.85], [3.12, 7.58, 41.77], [2.84, 8.96, 40.86], [0.52, 1.12, 40.85], [3.37, 1.12, 40.36], [5.72, 8.97, 40.36], [1.69, 10.11, 39.44], [0.25, 7.58, 39.42], [1.77, 2.1, 38.48], [1.6, 7.99, 38.49], [0.17, 0.37, 37.97], [3.2, 9.71, 37.96], [3.12, 7.58, 37.01], [4.55, 10.12, 37.03], [4.28, 1.35, 36.08], [4.81, 8.74, 36.08], [1.95, 8.74, 35.59], [1.42, 1.35, 35.59], [3.12, 2.5, 34.65], [1.68, 10.12, 34.64], [0.34, 9.71, 33.7], [3.04, 0.38, 33.7], [4.46, 7.98, 33.18], [4.63, 2.1, 33.18], [4.55, 10.12, 32.23], [3.12, 7.58, 32.25], [2.9, 8.98, 31.29], [0.47, 1.13, 31.25], [3.38, 1.18, 30.75], [0.16, 8.91, 30.72], [1.73, 0.05, 30.0], [0.27, 7.5, 29.72], [1.88, 1.97, 28.69], [1.53, 7.17, 28.46], [0.6, 9.53, 28.24], [3.26, 9.48, 28.6], [2.29, 8.44, 27.02], [4.7, 9.86, 27.73], [4.5, 1.33, 27.39], [4.36, 9.06, 26.28], [4.49, 3.56, 45.18], [4.6, 6.53, 45.18], [3.12, 2.51, 44.03], [4.55, 5.04, 44.35], [3.17, 4.74, 43.36], [0.21, 5.34, 43.36], [1.61, 2.95, 42.69], [1.76, 7.14, 42.69], [1.69, 5.04, 41.85], [0.26, 2.51, 41.77], [5.7, 3.89, 40.86], [3.39, 6.2, 40.85], [0.51, 6.19, 40.36], [2.86, 3.9, 40.36], [4.55, 5.04, 39.44], [3.12, 2.51, 39.42], [4.63, 7.17, 38.48], [4.47, 2.91, 38.49], [3.03, 5.45, 37.97], [0.34, 4.63, 37.96], [0.25, 2.51, 37.01], [1.69, 5.04, 37.03], [1.42, 6.42, 36.08], [1.95, 3.66, 36.08], [4.81, 3.66, 35.59], [4.28, 6.42, 35.59], [0.26, 7.58, 34.65], [4.55, 5.04, 34.64], [3.2, 4.63, 33.7], [0.17, 5.45, 33.7], [1.6, 2.91, 33.18], [1.77, 7.17, 33.18], [1.69, 5.04, 32.23], [0.25, 2.5, 32.25], [5.69, 3.93, 31.39], [3.34, 6.16, 31.34], [0.51, 6.22, 30.8], [2.72, 3.84, 30.78], [4.56, 5.05, 29.96], [3.11, 2.55, 29.75], [4.55, 7.1, 29.07], [4.6, 3.06, 29.1], [3.05, 4.92, 28.42], [0.3, 4.92, 28.33], [5.57, 3.2, 27.16], [1.77, 5.47, 27.58], [2.5, 6.6, 26.25], [1.51, 4.23, 26.24]], "relaxed_positions_A": [[5.61, 0.5, 6.66], [0.74, 8.51, 6.83], [3.37, 0.25, 6.93], [4.89, 2.65, 7.27], [2.99, 2.07, 7.99], [0.01, 7.11, 8.03], [1.12, 0.95, 8.57], [2.65, 9.03, 8.8], [2.22, 3.76, 8.88], [4.75, 5.68, 9.08], [1.71, 6.88, 9.25], [4.95, 8.64, 9.32], [5.67, 3.45, 9.32], [3.94, 1.29, 9.73], [5.69, 0.26, 10.36], [2.88, 5.36, 10.17], [1.72, 9.36, 10.97], [0.08, 7.17, 11.27], [0.63, 2.09, 11.3], [4.0, 3.94, 11.4], [1.17, 5.04, 11.53], [3.5, 6.85, 11.7], [2.93, 1.81, 11.79], [4.6, 9.77, 12.08], [2.86, 8.69, 12.69], [0.0, 3.62, 12.69], [1.12, 7.6, 13.35], [2.77, 5.47, 13.63], [2.21, 0.37, 13.67], [4.6, 2.17, 13.85], [1.74, 3.33, 13.93], [5.07, 5.13, 14.11], [5.63, 0.03, 14.15], [3.98, 8.05, 14.43], [0.0, 6.96, 15.09], [2.86, 1.88, 15.09], [1.74, 5.86, 15.76], [0.09, 3.74, 16.04], [0.65, 8.78, 16.08], [3.98, 0.43, 16.26], [1.12, 1.59, 16.34], [3.52, 3.39, 16.52], [2.95, 8.44, 16.56], [4.6, 6.31, 16.84], [2.86, 5.22, 17.5], [0.0, 0.14, 17.5], [1.12, 4.12, 18.17], [2.77, 2.0, 18.45], [2.21, 7.04, 18.49], [4.6, 8.84, 18.66], [1.74, 10.0, 18.75], [5.07, 1.65, 18.92], [5.63, 6.7, 18.96], [3.98, 4.57, 19.24], [0.0, 3.48, 19.91], [2.86, 8.55, 19.91], [1.72, 2.42, 20.59], [0.07, 0.21, 20.86], [0.64, 5.27, 20.95], [4.05, 7.12, 21.03], [1.15, 8.25, 21.17], [3.48, 10.08, 21.3], [2.97, 5.03, 21.38], [4.57, 2.83, 21.62], [2.86, 1.75, 22.24], [0.04, 6.82, 22.41], [1.13, 0.72, 22.97], [2.77, 8.69, 23.24], [2.31, 3.44, 23.58], [4.58, 5.34, 23.38], [1.95, 6.45, 23.35], [5.05, 8.48, 23.51], [5.64, 3.27, 23.68], [3.99, 1.07, 23.98], [5.69, 10.11, 24.63], [2.97, 5.21, 24.74], [1.78, 9.45, 25.46], [0.45, 1.86, 25.64], [4.25, 3.79, 25.81], [2.71, 1.87, 25.73], [1.63, 8.64, 45.19], [1.75, 1.46, 45.19], [0.26, 7.58, 44.04], [1.69, 10.12, 44.36], [0.31, 9.82, 43.37], [3.07, 0.27, 43.37], [4.48, 8.03, 42.71], [4.63, 2.06, 42.71], [4.56, 10.12, 41.86], [3.12, 7.58, 41.79], [2.85, 8.97, 40.87], [0.53, 1.13, 40.87], [3.38, 1.12, 40.38], [5.72, 8.97, 40.38], [1.69, 10.12, 39.45], [0.26, 7.58, 39.43], [1.78, 2.1, 38.49], [1.61, 7.99, 38.5], [0.18, 0.38, 37.98], [3.2, 9.71, 37.98], [3.12, 7.58, 37.03], [4.55, 10.12, 37.04], [4.28, 1.35, 36.1], [4.82, 8.74, 36.09], [1.95, 8.74, 35.6], [1.42, 1.35, 35.6], [3.12, 2.51, 34.67], [1.69, 10.12, 34.65], [0.34, 9.71, 33.71], [3.04, 0.38, 33.72], [4.47, 7.99, 33.2], [4.63, 2.1, 33.2], [4.55, 10.12, 32.25], [3.12, 7.58, 32.26], [2.91, 8.99, 31.32], [0.47, 1.13, 31.28], [3.38, 1.18, 30.8], [0.15, 8.91, 30.75], [1.73, 0.06, 30.0], [0.27, 7.5, 29.75], [1.88, 1.96, 28.76], [1.52, 7.18, 28.51], [0.61, 9.56, 28.28], [3.26, 9.48, 28.64], [2.29, 8.44, 27.05], [4.69, 9.88, 27.78], [4.46, 1.35, 27.43], [4.37, 9.07, 26.33], [4.49, 3.56, 45.19], [4.61, 6.53, 45.19], [3.12, 2.51, 44.04], [4.55, 5.05, 44.36], [3.17, 4.75, 43.37], [0.21, 5.35, 43.37], [1.61, 2.95, 42.71], [1.77, 7.14, 42.71], [1.69, 5.05, 41.86], [0.26, 2.51, 41.79], [5.71, 3.89, 40.87], [3.39, 6.2, 40.87], [0.51, 6.19, 40.38], [2.86, 3.9, 40.38], [4.55, 5.04, 39.45], [3.12, 2.51, 39.43], [4.64, 7.17, 38.49], [4.47, 2.92, 38.5], [3.04, 5.45, 37.98], [0.34, 4.64, 37.98], [0.26, 2.51, 37.03], [1.69, 5.04, 37.04], [1.42, 6.43, 36.1], [1.95, 3.67, 36.09], [4.81, 3.66, 35.6], [4.28, 6.42, 35.6], [0.26, 7.58, 34.67], [4.55, 5.05, 34.65], [3.21, 4.64, 33.71], [0.18, 5.45, 33.72], [1.61, 2.91, 33.2], [1.77, 7.17, 33.2], [1.69, 5.05, 32.25], [0.26, 2.51, 32.26], [5.69, 3.94, 31.42], [3.35, 6.16, 31.36], [0.52, 6.22, 30.83], [2.72, 3.83, 30.83], [4.57, 5.05, 29.96], [3.12, 2.55, 29.8], [4.54, 7.09, 29.11], [4.61, 3.06, 29.15], [3.03, 4.9, 28.47], [0.27, 4.93, 28.34], [5.54, 3.2, 27.16], [1.77, 5.44, 27.59], [2.47, 6.59, 26.3], [1.51, 4.2, 26.29]], "largest_force_eV_per_A": 0.026}, "notes_on_the_results": {"warnings": ["LaInO₃'s bare levels, and so the dipole, are those of its partly filled plane, and may be far from a real surface's. So may the line-up, where the crystals hardly bond.", "In the slab of ScVO₄, the elements' potentials have shifted from the bulk's by amounts that differ by 0.28 eV, and their mean places its edges.", "The joined cell has rearranged, moving an atom of Sc in ScVO₄ by 1.3 Å, and another search could end elsewhere."]}, "run_times": ["structure search with the learned potential PET-MAD and D3 (176 atoms): 741 s on 16 vCPUs (AMD EPYC).", "r²SCAN+rVV10 potentials and edges of a bulk crystal in our DFT code, 2 runs (12 to 20 atoms): 7 to 13 s each on 16 vCPUs (AMD EPYC).", "HSE06 band edges of a bulk crystal in our DFT code (20 atoms): 16 s on 60 vCPUs (AMD EPYC).", "HSE06 band edges of a bulk crystal in our DFT code (12 atoms): 10 s on 16 vCPUs (AMD EPYC).", "r²SCAN+rVV10 relaxation of a slab in our DFT code, 5 runs (80 to 176 atoms): 64 to 1,384 s each on 16 vCPUs (AMD EPYC, Intel Xeon).", "r²SCAN+rVV10 single point of a slab in our DFT code, 5 runs (80 to 176 atoms): 55 to 293 s each on 16 vCPUs (AMD EPYC, Intel Xeon)."]}